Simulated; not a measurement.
{"property": "how strain changes a point defect's energies", "host": "crystalline InGaZnO4 with Ga and Zn ordered", "formula": "InGaZnO4", "defect": "Ta on a site of Ga", "symbol": "Ta_Ga", "method": "Plane-wave PAW DFT, in a supercell of 168 sites with one k-point away from Γ, Gaussian smearing of 0.01 eV and no symmetry, at 0 K and without vibrations, dispersion or spin–orbit coupling. Each charge starts from its own lowest site, structure and spin, which a search of many sites, rebonded shapes and random moves had found in r²SCAN and HSE06, without strain. HSE06 relaxed the atoms to 0.005 eV/Å without strain, and to 0.01 at each strain of the series. DD-r²SCAN and r²SCAN each moved the atoms again, without strain. Each method has its own lattice and elastic constants, and its cutoff's middle is 510 eV in HSE06, 570 eV in DD-r²SCAN and 570 eV in r²SCAN. DD-r²SCAN is a dielectric-dependent global hybrid on r²SCAN, whose 24.7% of exact exchange is the inverse of r²SCAN's optical permittivity. Each relaxed cell was searched for lower electronic states. A strained one starts from the unstrained structure and magnetic order, so another form may come lower under strain. Dipoles come from the stress less the perfect supercell's, averaged over the defect's own symmetry. Charged formation energies have Kumagai and Oba's correction, with r²SCAN's static permittivity and its slope in the strain. Their dipoles take the band edge's own slope, in place of the program's estimated offset.", "known_error": "Against measurements, and as a share of their mean size, HSE06 missed the volumes of 12 dopants in Si, Ge, GaAs and diamond by 20% on average, the pressure shifts of 16 levels in Si, Ge, GaAs and InP by 19%, and the traceless dipoles of 6 defects in Si and diamond by 26%, with every clear sign right. Most of those levels' shifts are largely the band's own. No other host was checked, and so no oxide or nitride.", "definitions": "Strain and stress are positive in tension. The conventional cell's a lies along x and its b in the plane of x and y, and tensors are listed as xx, yy, zz, yz, xz and xy. The elastic dipole is minus the formation energy's slope in the strain, with the atoms' chemical potentials fixed. The relaxation volume is that energy's slope in the pressure, where 1 Å³ is 6.24 meV/GPa. It's the crystal's change of volume at a fixed number of sites. An atom's listed neighbours are only its nearest, and may leave out bonds that are over about a tenth longer. A charged defect's values depend on where its electrons go, and have the Fermi level tied to the valence band's top unless they name the conduction band. Where a strain splits either edge, dipoles and slopes take its mean, while the series takes the highest valence state and the lowest conduction one. Under biaxial strain the crystal is a film on the named plane with a free face, and under uniaxial stress a bar along the named direction with free sides, both by linear elasticity. The values hold only for the printed form and its copies under the host's symmetry. Any form on an unlike site or along an unlike bond wasn't strained, though it can lie close in energy and have slopes of the other sign.", "notes": [], "host_crystal": {"space_group": "P2/m", "a_b_c_Å": {"HSE06": [5.751, 3.292, 8.862], "DD-r²SCAN": [5.718, 3.272, 8.774], "r²SCAN": [5.758, 3.296, 8.828]}, "β_in_HSE06_degrees": 103.1, "volume_per_atom_Å3": {"HSE06": 11.67, "DD-r²SCAN": 11.42, "r²SCAN": 11.65}, "bulk_modulus_GPa": {"HSE06": 171, "DD-r²SCAN": 189, "r²SCAN": 176}, "elastic_constants_in_HSE06_GPa": {"C11": 278, "C12": 146, "C13": 133, "C15": 8, "C22": 283, "C23": 132, "C25": -10, "C33": 206, "C35": 2, "C44": 73, "C46": -11, "C55": 71, "C66": 66}, "band_gap_eV": {"HSE06": 3.03, "DD-r²SCAN": 4.2, "r²SCAN": 1.79}, "gap_under_pressure_meV_per_GPa": {"HSE06": 23.1, "DD-r²SCAN": 23.0, "r²SCAN": 19.7}, "dipole_to_add_per_unit_charge_for_the_conduction_band_in_HSE06_eV": [6.1, 8.3, 1.0, 0.0, 0.0, 0.0]}, "states": [{"charge": 2, "net_spin_μB": 0, "structure_in_HSE06": {"point_group_within_0.1_Å": "m", "in_words": "One Ta has 4 O at 1.84 to 1.92 Å and 1 O at 2.14 Å, and lies on a site of Ga, which in the perfect crystal has 5 neighbours at a mean 1.96 Å.", "nearest_atoms_Å": ["Ta 0.00 0.00 0.00", "O 1.83 0.00 0.12", "O -0.90 1.65 0.17", "O -0.90 -1.65 0.17", "O -0.04 0.00 -1.92", "O 0.06 0.00 2.14"]}, "Bader_charges_and_volumes_in_HSE06": "Ta +2.98 e and 10.1 Å³; the perfect host's Ga +1.99 e and 8.0 Å³; the perfect host's In +1.98 e and 11.6 Å³; the perfect host's O -1.33 e and 13.1 Å³; the perfect host's Zn +1.35 e and 9.8 Å³", "elastic_dipole_eV": {"HSE06": [8.9, 6.0, 19.2, 0.0, 0.3, 0.0], "DD-r²SCAN": [9.6, 6.8, 20.7, 0.0, 0.1, 0.0], "r²SCAN": [9.4, 7.0, 20.6, 0.0, -0.3, 0.0]}, "relaxation_volume_Å3": {"HSE06": 12.7, "DD-r²SCAN": 12.2, "r²SCAN": 12.8}, "relaxation_volume_with_the_Fermi_level_at_the_conduction_band_Å3": {"HSE06": 20.1, "DD-r²SCAN": 19.6, "r²SCAN": 19.1}, "slopes_of_the_formation_energy": {"meV_per_%_of_biaxial_strain": {"(0 0 1)": {"HSE06": 98, "DD-r²SCAN": 91, "r²SCAN": 91}}, "meV_per_%_of_strain_under_uniaxial_stress": {"[1 0 0]": {"HSE06": 16, "DD-r²SCAN": 12, "r²SCAN": 14}}}}], "agreement_of_the_methods": "Each of the defect's volumes and slopes has 3 methods. Of the 4 that aren't close to zero, they agree on every sign, and their range is a median 6% of the largest size.", "series_in_HSE06": {"hydrostatic_pressure": {"volume_change_%": [-1.5, 0.0, 1.5], "pressure_GPa": [2.68, 0.0, -2.45], "band_gap_eV": [3.092, 3.032, 2.974], "charge_+2": {"change_in_formation_energy_meV": [205, 0, -197], "the_same_at_the_conduction_band_meV": [324, 0, -314], "mean_distance_from_Ta_to_its_4_nearest_O_Å": [1.879, 1.883, 1.887]}}, "biaxial_strain_on_(0 0 1)": {"strain_%": [-2.0, -1.0, 0.0, 1.0, 2.0], "stress_GPa": [-5.47, -2.64, 0.0, 2.47, 4.77], "volume_change_per_unit_strain": 0.71, "band_gap_eV": [3.303, 3.166, 3.032, 2.904, 2.783], "rise_of_the_valence_top_beyond_its_mean_slope_meV": [0, 0, 0, -1, -5], "charge_+2": {"change_in_formation_energy_meV": [-170, -89, 0, 92, 183], "the_same_at_the_conduction_band_meV": [371, 178, 0, -164, -316], "mean_distance_from_Ta_to_its_4_nearest_O_Å": [1.879, 1.881, 1.883, 1.886, 1.888]}}, "uniaxial_stress_along_[1 0 0]": {"strain_%": [-1.0, 0.0, 1.0], "stress_GPa": [-1.73, 0.0, 1.7], "volume_change_per_unit_strain": 0.24, "band_gap_eV": [3.063, 3.032, 3.002], "charge_+2": {"change_in_formation_energy_meV": [-15, 0, 12], "the_same_at_the_conduction_band_meV": [46, 0, -49], "mean_distance_from_Ta_to_its_4_nearest_O_Å": [1.883, 1.883, 1.884]}}}, "run_times": ["HSE06 relaxation and search for lower states of the perfect supercell, in the DFT code (168 atoms): 39 s on one H100.", "HSE06 relaxation and search for lower states, in the DFT code (168 atoms): 39 s on one H200.", "HSE06 relaxations and searches for lower states under strain of the perfect supercell, in the DFT code, 3 runs (168 atoms): 62 to 110 s each on one H200.", "HSE06 relaxations and searches for lower states under strain, in the DFT code (168 atoms): 239 s on one H200.", "DD-r²SCAN relaxation and search for lower states of the perfect supercell, in the DFT code (168 atoms): 48 s on one H200.", "DD-r²SCAN relaxation and search for lower states, in the DFT code (168 atoms): 54 s on one H100.", "r²SCAN relaxation and search for lower states of the perfect supercell, in the DFT code (168 atoms): 88 s on 16 vCPUs (AMD EPYC).", "r²SCAN relaxation and search for lower states, in the DFT code (168 atoms): 151 s on 16 vCPUs (AMD EPYC)."]}